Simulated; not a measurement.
{"series": "Thermal ALD on C54-TiSi₂(131) with SiH2I2", "what_changes": "the metal's precursor", "about": "These values are gathered from the members' own records, and the series may have further members that aren't given here. A pair of members is compared in the methods that have both. The methods disagree on it if two put it in opposite orders, each by more than any stated margin, and it's otherwise too close to tell if one is within that margin. Signs are counted likewise. A percentage is null where the mean size is within the margin. Agreement between methods doesn't show that they're right.", "quantities": [{"quantity": "the lowest temperature at which the film grows, limited or not, in K", "methods_and_checks": ["Our own mean-field simulations of thermal ALD on one face of the film, every 25 °C from 50 to 650 °C, with rate constants from plane-wave DFT: rev-vdW-DF2's structures and vibrations, and each functional's single points. The model has only the film's own surface and buries free carbon only where a quantity says so, so it can miss the decomposition that ends a real window. It assumes that by-products never return, so that an uphill cycle can run, that a dose of Si or B limits itself, and that just one layer of a compound film can react in a cycle, and mixes freely. It also assumes that H and a co-reactant's own species don't crowd the precursor's, though in DFT's layers they do. Many windows rest on that, so a note gives rev-vdW-DF2's value with shared crowding where it differs. Each cycle has its own list of steps, whose choice can change a carbon-bearing precursor's growth hundreds of times, and decide whether there is any. A full layer can jam, since a step's products need their whole size in it, which can give a false lack of growth. Growth can be very sensitive to those sizes: making one residue 7% smaller cut one cycle's a hundredfold, and giving fragments that differ only in H their own sizes, in place of one, moved some onsets by over 200 K, in several functionals alike. Growth counts as the film's where it's near its composition, the precursor doesn't go on depositing with its residues, and no one foreign solid stays favoured, with over one atom a nm² of its foreign elements on the face, through all the doses (in unlimited growth, the precursor's) of the last cycle, or of most of the last ones where they swing. One usually is after some dose, so a real film may be impure. Growth doesn't count as self-limited where a longer dose of the precursor, or of a co-reactant with Al or Zn, was found to raise the deposit steeply, to several layers. All four functionals put every checked deposition from a halide, a carbonyl or RuO4 too far uphill, by about half of its enthalpy's mean size, so a lack of growth, or etching, may be false even where they agree. This model missed our pass mark against published processes (70% of each outcome right, and temperatures within 50 K, better than guessing their median and 75% in order). So did an earlier version, whose cases guided its changes. It ran at its own doses, on flat faces, and is fitted to no case, but wasn't built blind to any. Growth counted, self-limited or not, at any temperature that the paper tried, unless one foreign solid stayed favoured. The figures are rev-vdW-DF2's. Its new cases are too few for a pass. Of 6 processes that grew the metal, it grew it in 3, but all of those are just old cases with one more dose. In 6 that grew an oxide or a nitride, it grew no metal, but nothing else either. For 7 precursors, its temperatures of decomposition were a mean 219 K from the published ones (42% of the absolute temperature; +162 K with its sign), or 120 K (23%; +40 K) if their carbon can become graphite, against 85 K for guessing their median. Many of the published ones are only upper bounds, and one is disputed. On the old cases, which are no test of the changes, it grew the metal in 19 of the 24 that did (RPBE in 4, and rev-vdW-DF2 in 2 if every adsorbate crowds every other), and wrongly in 3 of the 11 that didn't. It was off by 78 K (16%; +58 K) in 18 lowest reported temperatures of growth, against 47 K for guessing, and by 267 K (50%; +255 K) in 8 of decomposition, or 126 K (24%; +37 K) with graphite, against 86 K. Temperatures outside 50 to 650 °C count as those ends, and without graphite 9 of the 15 precursors didn't decompose below 650 °C. Most of the processes that grew the metal burn the ligands of Ru, Rh or Ir, and none confirms the model's growth from a chloride, or of a silicide or an aluminide. The model also missed our pass mark on published processes for Co, Cu, Ni, Pt, W and four nitrides, with no silicide or aluminide among them. They were listed beforehand, but the model was then changed after runs on closely related cycles, and a few weren't calculated. In rev-vdW-DF2 it grew the metal in 13 of 15 that did (7 if every adsorbate crowds every other, and 4 in RPBE), though two of those were only a Cu precursor's own decomposition. The count stayed at 13 until more of nitrogen's steps were added, which made it 14, but that came after these results had been seen, so the gain is no test. It grew the metal in just 2 of 12 more that had been set aside as poorer tests. It grew a conducting nitride in 2 of 10 that did, and only from 450 °C. Of 28 that gave an oxide, another nitride or nothing, it wrongly grew the conductor in 11 (4 with that crowding), and nothing in 14. With O₂ or O₃ as the only co-reactant, all 12 processes of Co, Cu, Ni and W really gave oxides, but it gave the metal in 7. It was off by a mean 122 K (23% of the absolute temperature; +89 K with its sign) in 11 lowest reported temperatures of growth, most of all on the nitrides, against 79 K for guessing their median. In 11 temperatures of decomposition, many only bounds and none on Cu or Ni, it was off by 264 K (51%; +264 K), or 135 K (26%; +84 K) with graphite, against 66 K. Those figures count as 650 °C the 2 that didn't grow below that, and the 7 that didn't decompose (1 with graphite)."], "members": [{"member": "Ti(C6H6)2", "note": "None up to 923 K in rev-vdW-DF2, r²SCAN+rVV10, optB88-vdW and RPBE. The precursor's carbon has no sink in the model's main runs, so any that stays shuts the face, and limits the growth by assumption. A lack of deposition by the precursor alone, or a window's upper end, is therefore no sign that it's stable. In the other limit, if its carbon can also become graphite with no barrier, which may be too easy, the precursor alone first goes on depositing at 325 °C in rev-vdW-DF2. Near or below the simulated amounts of Si*, DFT's layers rebuild the face or react, so their saturation is unsure, and a real face may go on reacting."}, {"member": "Ti(CH3)2Cp2", "note": "None up to 923 K in rev-vdW-DF2, r²SCAN+rVV10, optB88-vdW and RPBE. The precursor's carbon has no sink in the model's main runs, so any that stays shuts the face, and limits the growth by assumption. A lack of deposition by the precursor alone, or a window's upper end, is therefore no sign that it's stable. In the other limit, if its carbon can also become graphite with no barrier, which may be too easy, the precursor alone first goes on depositing at 375 °C in rev-vdW-DF2. Near or below the simulated amounts of Si*, DFT's layers rebuild the face or react, so their saturation is unsure, and a real face may go on reacting."}, {"member": "Ti(CH3)Cl3", "note": "None up to 923 K in rev-vdW-DF2, r²SCAN+rVV10, optB88-vdW and RPBE. The cycles already deposit from 848 K in optB88-vdW (solid SiC) and 573 K in RPBE (solid SiC), and only the favouring of that solid keeps this from counting. How much of it would form wasn't calculated. Any metal from the precursor by itself grows at this compound face's rates, though it would soon cover the face, so such growth may be false. The precursor's carbon has no sink in the model's main runs, so any that stays shuts the face, and limits the growth by assumption. A lack of deposition by the precursor alone, or a window's upper end, is therefore no sign that it's stable. In the other limit, if its carbon can also become graphite with no barrier, which may be too easy, the precursor alone first goes on depositing at 275 °C in rev-vdW-DF2. TiCl3 leaves as fast as its vapour pressure in the model allows at 175 °C in rev-vdW-DF2; 200 to 225 °C in r²SCAN+rVV10; 225 to 250 °C in optB88-vdW. That rate is an upper bound, and the pressure can be several powers of ten off, so any etching, onset or end of growth there is unsure. Growth counts as self-limited at 375 to 650 °C in optB88-vdW, though it's unlimited at a lower temperature. Only thresholds tell the two apart, so it may still rise in step with the dose."}, {"member": "Ti(CH3CH(CH3)O)4", "note": "None up to 923 K in rev-vdW-DF2, r²SCAN+rVV10, optB88-vdW and RPBE. The cycles already deposit from 748 K in optB88-vdW (solid C) and 498 K in RPBE (solid SiC), and only the favouring of that solid keeps this from counting. How much of it would form wasn't calculated. Any metal from the precursor by itself grows at this compound face's rates, though it would soon cover the face, so such growth may be false. The precursor's carbon has no sink in the model's main runs, so any that stays shuts the face, and limits the growth by assumption. A lack of deposition by the precursor alone, or a window's upper end, is therefore no sign that it's stable. In the other limit, if its carbon can also become graphite with no barrier, which may be too easy, the precursor alone first goes on depositing at 300 °C in rev-vdW-DF2. Near or below the simulated amounts of Si*, DFT's layers rebuild the face or react, so their saturation is unsure, and a real face may go on reacting."}, {"member": "Ti(N(CH3)2)2Cl2", "note": "None up to 923 K in rev-vdW-DF2, r²SCAN+rVV10 and optB88-vdW. The cycles already deposit from 648 K in rev-vdW-DF2 (solid SiC) and 648 K in optB88-vdW (solid SiC), and only the favouring of that solid keeps this from counting. How much of it would form wasn't calculated. Any metal from the precursor by itself grows at this compound face's rates, though it would soon cover the face, so such growth may be false. The precursor's carbon has no sink in the model's main runs, so any that stays shuts the face, and limits the growth by assumption. A lack of deposition by the precursor alone, or a window's upper end, is therefore no sign that it's stable. In the other limit, if its carbon can also become graphite with no barrier, which may be too easy, the precursor alone first goes on depositing at 500 °C in rev-vdW-DF2.", "RPBE": 848.0}, {"member": "Ti(N(CH3)2)3Cp", "note": "None up to 923 K in rev-vdW-DF2, r²SCAN+rVV10, optB88-vdW and RPBE. As the precursor lands, a ligand already lets go of much of its hold on the metal, so its binding includes that, and its first barriers aren't those of the whole molecule. Whether a search finds such a form is partly chance, and can make similar precursors' binding differ by over 2 eV. The precursor's carbon has no sink in the model's main runs, so any that stays shuts the face, and limits the growth by assumption. A lack of deposition by the precursor alone, or a window's upper end, is therefore no sign that it's stable. In the other limit, if its carbon can also become graphite with no barrier, which may be too easy, the precursor alone first goes on depositing at 400 °C in rev-vdW-DF2. Near or below the simulated amounts of Si*, DFT's layers rebuild the face or react, so their saturation is unsure, and a real face may go on reacting."}, {"member": "Ti(N(CH3)2)4", "note": "None up to 923 K in rev-vdW-DF2, r²SCAN+rVV10, optB88-vdW and RPBE. The precursor's carbon has no sink in the model's main runs, so any that stays shuts the face, and limits the growth by assumption. A lack of deposition by the precursor alone, or a window's upper end, is therefore no sign that it's stable. In the other limit, if its carbon can also become graphite with no barrier, which may be too easy, the precursor alone first goes on depositing at 375 °C in rev-vdW-DF2. Near or below the simulated amounts of Si*, DFT's layers rebuild the face or react, so their saturation is unsure, and a real face may go on reacting."}, {"member": "TiBr4", "note": "None up to 923 K in r²SCAN+rVV10. With shared crowding, 723 K. Up to 400 °C the film is etched as TiBr3 in only some functionals (400 °C in RPBE), so that may be their error.", "rev-vdW-DF2": 673.0, "optB88-vdW": 698.0, "RPBE": 573.0}, {"member": "TiCl4", "note": "None up to 923 K in r²SCAN+rVV10. Whether the film grows up to 400 °C in rev-vdW-DF2 is reversed if a metal atom can join or leave the film with one halogen, as at a kink.", "rev-vdW-DF2": 698.0, "optB88-vdW": 773.0, "RPBE": 623.0}, {"member": "TiCpCl3", "note": "None up to 923 K in rev-vdW-DF2, r²SCAN+rVV10, optB88-vdW and RPBE. The cycles already deposit from 773 K in optB88-vdW (solid SiC) and 723 K in RPBE (solid SiC), and only the favouring of that solid keeps this from counting. How much of it would form wasn't calculated. The precursor's carbon has no sink in the model's main runs, so any that stays shuts the face, and limits the growth by assumption. A lack of deposition by the precursor alone, or a window's upper end, is therefore no sign that it's stable. In the other limit, if its carbon can also become graphite with no barrier, which may be too easy, the precursor alone first goes on depositing at 425 °C in rev-vdW-DF2. Near or below the simulated amounts of Si*, DFT's layers rebuild the face or react, so their saturation is unsure, and a real face may go on reacting."}, {"member": "TiF4", "note": "TiF3 leaves as fast as its vapour pressure in the model allows at 275 to 325 °C in rev-vdW-DF2; 375 to 475 °C in r²SCAN+rVV10; 325 to 400 °C in optB88-vdW. That rate is an upper bound, and the pressure can be several powers of ten off, so any etching, onset or end of growth there is unsure. Whether the film grows up to 400 °C in rev-vdW-DF2 is reversed if a metal atom can join or leave the film with one halogen, as at a kink.", "rev-vdW-DF2": 698.0, "r²SCAN+rVV10": 773.0, "optB88-vdW": 698.0, "RPBE": 648.0}, {"member": "TiI4", "note": "With shared crowding, 698 K. Up to 400 °C the film is etched as TiI3 (which is assumed to be as volatile as TiBr3) in only some functionals (375 to 400 °C in RPBE), so that may be their error. Near or below the simulated amounts of Si*, DFT's layers rebuild the face or react, so their saturation is unsure, and a real face may go on reacting.", "rev-vdW-DF2": 623.0, "r²SCAN+rVV10": 648.0, "optB88-vdW": 623.0, "RPBE": 548.0}], "agreement": {"all methods but RPBE": {"on_each_member's_sign": {"agree": 4, "disagree": 0}, "on_each_pair's_order": {"agree": 3, "disagree": 0, "too_close_to_tell": 3}}, "all methods": {"on_each_member's_sign": {"agree": 4, "disagree": 0}, "on_each_pair's_order": {"agree": 2, "disagree": 0, "too_close_to_tell": 4}}, "optB88-vdW against rev-vdW-DF2": {"on_each_member's_sign": {"agree": 4, "disagree": 0}, "on_each_pair's_order": {"agree": 3, "disagree": 0, "too_close_to_tell": 3}, "mean_absolute_difference_as_percent_of_the_mean_size": 3.7}, "r²SCAN+rVV10 against rev-vdW-DF2": {"on_each_member's_sign": {"agree": 2, "disagree": 0}, "on_each_pair's_order": {"agree": 1, "disagree": 0}, "mean_absolute_difference_as_percent_of_the_mean_size": 7.6, "mean_absolute_difference_in_changes_between_members_as_percent_of_their_mean_size": 66.7}, "RPBE against rev-vdW-DF2": {"on_each_member's_sign": {"agree": 4, "disagree": 0}, "on_each_pair's_order": {"agree": 2, "disagree": 0, "too_close_to_tell": 4}, "mean_absolute_difference_as_percent_of_the_mean_size": 11.1, "mean_absolute_difference_in_changes_between_members_as_percent_of_their_mean_size": 60.0}}}, {"quantity": "the lowest temperature at which the precursor by itself goes on depositing its metal, or a carbide, nitride, oxide or phosphide of it, in K", "methods_and_checks": ["Our own mean-field simulations of thermal ALD on one face of the film, every 25 °C from 50 to 650 °C, with rate constants from plane-wave DFT: rev-vdW-DF2's structures and vibrations, and each functional's single points. The model has only the film's own surface and buries free carbon only where a quantity says so, so it can miss the decomposition that ends a real window. It assumes that by-products never return, so that an uphill cycle can run, that a dose of Si or B limits itself, and that just one layer of a compound film can react in a cycle, and mixes freely. It also assumes that H and a co-reactant's own species don't crowd the precursor's, though in DFT's layers they do. Many windows rest on that, so a note gives rev-vdW-DF2's value with shared crowding where it differs. Each cycle has its own list of steps, whose choice can change a carbon-bearing precursor's growth hundreds of times, and decide whether there is any. A full layer can jam, since a step's products need their whole size in it, which can give a false lack of growth. Growth can be very sensitive to those sizes: making one residue 7% smaller cut one cycle's a hundredfold, and giving fragments that differ only in H their own sizes, in place of one, moved some onsets by over 200 K, in several functionals alike. Growth counts as the film's where it's near its composition, the precursor doesn't go on depositing with its residues, and no one foreign solid stays favoured, with over one atom a nm² of its foreign elements on the face, through all the doses (in unlimited growth, the precursor's) of the last cycle, or of most of the last ones where they swing. One usually is after some dose, so a real film may be impure. Growth doesn't count as self-limited where a longer dose of the precursor, or of a co-reactant with Al or Zn, was found to raise the deposit steeply, to several layers. All four functionals put every checked deposition from a halide, a carbonyl or RuO4 too far uphill, by about half of its enthalpy's mean size, so a lack of growth, or etching, may be false even where they agree. This model missed our pass mark against published processes (70% of each outcome right, and temperatures within 50 K, better than guessing their median and 75% in order). So did an earlier version, whose cases guided its changes. It ran at its own doses, on flat faces, and is fitted to no case, but wasn't built blind to any. Growth counted, self-limited or not, at any temperature that the paper tried, unless one foreign solid stayed favoured. The figures are rev-vdW-DF2's. Its new cases are too few for a pass. Of 6 processes that grew the metal, it grew it in 3, but all of those are just old cases with one more dose. In 6 that grew an oxide or a nitride, it grew no metal, but nothing else either. For 7 precursors, its temperatures of decomposition were a mean 219 K from the published ones (42% of the absolute temperature; +162 K with its sign), or 120 K (23%; +40 K) if their carbon can become graphite, against 85 K for guessing their median. Many of the published ones are only upper bounds, and one is disputed. On the old cases, which are no test of the changes, it grew the metal in 19 of the 24 that did (RPBE in 4, and rev-vdW-DF2 in 2 if every adsorbate crowds every other), and wrongly in 3 of the 11 that didn't. It was off by 78 K (16%; +58 K) in 18 lowest reported temperatures of growth, against 47 K for guessing, and by 267 K (50%; +255 K) in 8 of decomposition, or 126 K (24%; +37 K) with graphite, against 86 K. Temperatures outside 50 to 650 °C count as those ends, and without graphite 9 of the 15 precursors didn't decompose below 650 °C. Most of the processes that grew the metal burn the ligands of Ru, Rh or Ir, and none confirms the model's growth from a chloride, or of a silicide or an aluminide. The model also missed our pass mark on published processes for Co, Cu, Ni, Pt, W and four nitrides, with no silicide or aluminide among them. They were listed beforehand, but the model was then changed after runs on closely related cycles, and a few weren't calculated. In rev-vdW-DF2 it grew the metal in 13 of 15 that did (7 if every adsorbate crowds every other, and 4 in RPBE), though two of those were only a Cu precursor's own decomposition. The count stayed at 13 until more of nitrogen's steps were added, which made it 14, but that came after these results had been seen, so the gain is no test. It grew the metal in just 2 of 12 more that had been set aside as poorer tests. It grew a conducting nitride in 2 of 10 that did, and only from 450 °C. Of 28 that gave an oxide, another nitride or nothing, it wrongly grew the conductor in 11 (4 with that crowding), and nothing in 14. With O₂ or O₃ as the only co-reactant, all 12 processes of Co, Cu, Ni and W really gave oxides, but it gave the metal in 7. It was off by a mean 122 K (23% of the absolute temperature; +89 K with its sign) in 11 lowest reported temperatures of growth, most of all on the nitrides, against 79 K for guessing their median. In 11 temperatures of decomposition, many only bounds and none on Cu or Ni, it was off by 264 K (51%; +264 K), or 135 K (26%; +84 K) with graphite, against 66 K. Those figures count as 650 °C the 2 that didn't grow below that, and the 7 that didn't decompose (1 with graphite)."], "members": [{"member": "Ti(C6H6)2", "note": "No temperature can be given in rev-vdW-DF2, r²SCAN+rVV10, optB88-vdW and RPBE. The precursor's carbon has no sink in the model's main runs, so any that stays shuts the face, and limits the growth by assumption. A lack of deposition by the precursor alone, or a window's upper end, is therefore no sign that it's stable. In the other limit, if its carbon can also become graphite with no barrier, which may be too easy, the precursor alone first goes on depositing at 325 °C in rev-vdW-DF2."}, {"member": "Ti(CH3)2Cp2", "note": "No temperature can be given in rev-vdW-DF2, r²SCAN+rVV10, optB88-vdW and RPBE. The precursor's carbon has no sink in the model's main runs, so any that stays shuts the face, and limits the growth by assumption. A lack of deposition by the precursor alone, or a window's upper end, is therefore no sign that it's stable. In the other limit, if its carbon can also become graphite with no barrier, which may be too easy, the precursor alone first goes on depositing at 375 °C in rev-vdW-DF2."}, {"member": "Ti(CH3)Cl3", "note": "No temperature can be given in rev-vdW-DF2 and r²SCAN+rVV10. With shared crowding, 523 K. Any metal from the precursor by itself grows at this compound face's rates, though it would soon cover the face, so such growth may be false. The precursor's carbon has no sink in the model's main runs, so any that stays shuts the face, and limits the growth by assumption. A lack of deposition by the precursor alone, or a window's upper end, is therefore no sign that it's stable. In the other limit, if its carbon can also become graphite with no barrier, which may be too easy, the precursor alone first goes on depositing at 275 °C in rev-vdW-DF2. TiCl3 leaves as fast as its vapour pressure in the model allows at 200 to 225 °C in r²SCAN+rVV10; 225 to 250 °C in optB88-vdW. That rate is an upper bound, and the pressure can be several powers of ten off, so any etching, onset or end of growth there is unsure.", "optB88-vdW": 573.0, "RPBE": 598.0}, {"member": "Ti(CH3CH(CH3)O)4", "note": "No temperature can be given in rev-vdW-DF2 and r²SCAN+rVV10. With shared crowding, 823 K. Any metal from the precursor by itself grows at this compound face's rates, though it would soon cover the face, so such growth may be false. The precursor's carbon has no sink in the model's main runs, so any that stays shuts the face, and limits the growth by assumption. A lack of deposition by the precursor alone, or a window's upper end, is therefore no sign that it's stable. In the other limit, if its carbon can also become graphite with no barrier, which may be too easy, the precursor alone first goes on depositing at 300 °C in rev-vdW-DF2.", "optB88-vdW": 898.0, "RPBE": 573.0}, {"member": "Ti(N(CH3)2)2Cl2", "note": "No temperature can be given in RPBE. With shared crowding, 823 K. Any metal from the precursor by itself grows at this compound face's rates, though it would soon cover the face, so such growth may be false. The precursor's carbon has no sink in the model's main runs, so any that stays shuts the face, and limits the growth by assumption. A lack of deposition by the precursor alone, or a window's upper end, is therefore no sign that it's stable. In the other limit, if its carbon can also become graphite with no barrier, which may be too easy, the precursor alone first goes on depositing at 500 °C in rev-vdW-DF2.", "rev-vdW-DF2": 773.0, "r²SCAN+rVV10": 848.0, "optB88-vdW": 823.0}, {"member": "Ti(N(CH3)2)3Cp", "note": "No temperature can be given in rev-vdW-DF2, r²SCAN+rVV10, optB88-vdW and RPBE. As the precursor lands, a ligand already lets go of much of its hold on the metal, so its binding includes that, and its first barriers aren't those of the whole molecule. Whether a search finds such a form is partly chance, and can make similar precursors' binding differ by over 2 eV. The precursor's carbon has no sink in the model's main runs, so any that stays shuts the face, and limits the growth by assumption. A lack of deposition by the precursor alone, or a window's upper end, is therefore no sign that it's stable. In the other limit, if its carbon can also become graphite with no barrier, which may be too easy, the precursor alone first goes on depositing at 400 °C in rev-vdW-DF2."}, {"member": "Ti(N(CH3)2)4", "note": "No temperature can be given in rev-vdW-DF2, r²SCAN+rVV10, optB88-vdW and RPBE. The precursor's carbon has no sink in the model's main runs, so any that stays shuts the face, and limits the growth by assumption. A lack of deposition by the precursor alone, or a window's upper end, is therefore no sign that it's stable. In the other limit, if its carbon can also become graphite with no barrier, which may be too easy, the precursor alone first goes on depositing at 375 °C in rev-vdW-DF2."}, {"member": "TiBr4", "note": "None up to 923 K in rev-vdW-DF2, r²SCAN+rVV10, optB88-vdW and RPBE."}, {"member": "TiCl4", "note": "None up to 923 K in rev-vdW-DF2, r²SCAN+rVV10, optB88-vdW and RPBE. "}, {"member": "TiCpCl3", "note": "No temperature can be given in rev-vdW-DF2, r²SCAN+rVV10, optB88-vdW and RPBE. The precursor's carbon has no sink in the model's main runs, so any that stays shuts the face, and limits the growth by assumption. A lack of deposition by the precursor alone, or a window's upper end, is therefore no sign that it's stable. In the other limit, if its carbon can also become graphite with no barrier, which may be too easy, the precursor alone first goes on depositing at 425 °C in rev-vdW-DF2."}, {"member": "TiF4", "note": "None up to 923 K in rev-vdW-DF2, r²SCAN+rVV10, optB88-vdW and RPBE. TiF3 leaves as fast as its vapour pressure in the model allows at 375 to 400 °C in r²SCAN+rVV10; 325 °C in optB88-vdW. That rate is an upper bound, and the pressure can be several powers of ten off, so any etching, onset or end of growth there is unsure."}, {"member": "TiI4", "note": "None up to 923 K in rev-vdW-DF2, r²SCAN+rVV10, optB88-vdW and RPBE."}], "agreement": {"all methods but RPBE": {"on_each_member's_sign": {"agree": 1, "disagree": 0}, "on_each_pair's_order": {"agree": 0, "disagree": 0}}, "all methods": {"on_each_member's_sign": {"agree": 3, "disagree": 0}, "on_each_pair's_order": {"agree": 0, "disagree": 0, "too_close_to_tell": 1}}, "RPBE against optB88-vdW": {"on_each_member's_sign": {"agree": 2, "disagree": 0}, "on_each_pair's_order": {"agree": 0, "disagree": 0, "too_close_to_tell": 1}, "mean_difference": -150.0, "mean_absolute_difference_as_percent_of_the_mean_size": 23.8, "mean_absolute_difference_in_changes_between_members_as_percent_of_their_mean_size": 107.7}}}, {"quantity": "the lowest temperature at which one dose of the precursor by itself leaves a C atom a nm² in broken ligands, in K", "methods_and_checks": ["Our own mean-field simulations of thermal ALD on one face of the film, every 25 °C from 50 to 650 °C, with rate constants from plane-wave DFT: rev-vdW-DF2's structures and vibrations, and each functional's single points. The model has only the film's own surface and buries free carbon only where a quantity says so, so it can miss the decomposition that ends a real window. It assumes that by-products never return, so that an uphill cycle can run, that a dose of Si or B limits itself, and that just one layer of a compound film can react in a cycle, and mixes freely. It also assumes that H and a co-reactant's own species don't crowd the precursor's, though in DFT's layers they do. Many windows rest on that, so a note gives rev-vdW-DF2's value with shared crowding where it differs. Each cycle has its own list of steps, whose choice can change a carbon-bearing precursor's growth hundreds of times, and decide whether there is any. A full layer can jam, since a step's products need their whole size in it, which can give a false lack of growth. Growth can be very sensitive to those sizes: making one residue 7% smaller cut one cycle's a hundredfold, and giving fragments that differ only in H their own sizes, in place of one, moved some onsets by over 200 K, in several functionals alike. Growth counts as the film's where it's near its composition, the precursor doesn't go on depositing with its residues, and no one foreign solid stays favoured, with over one atom a nm² of its foreign elements on the face, through all the doses (in unlimited growth, the precursor's) of the last cycle, or of most of the last ones where they swing. One usually is after some dose, so a real film may be impure. Growth doesn't count as self-limited where a longer dose of the precursor, or of a co-reactant with Al or Zn, was found to raise the deposit steeply, to several layers. All four functionals put every checked deposition from a halide, a carbonyl or RuO4 too far uphill, by about half of its enthalpy's mean size, so a lack of growth, or etching, may be false even where they agree. This model missed our pass mark against published processes (70% of each outcome right, and temperatures within 50 K, better than guessing their median and 75% in order). So did an earlier version, whose cases guided its changes. It ran at its own doses, on flat faces, and is fitted to no case, but wasn't built blind to any. Growth counted, self-limited or not, at any temperature that the paper tried, unless one foreign solid stayed favoured. The figures are rev-vdW-DF2's. Its new cases are too few for a pass. Of 6 processes that grew the metal, it grew it in 3, but all of those are just old cases with one more dose. In 6 that grew an oxide or a nitride, it grew no metal, but nothing else either. For 7 precursors, its temperatures of decomposition were a mean 219 K from the published ones (42% of the absolute temperature; +162 K with its sign), or 120 K (23%; +40 K) if their carbon can become graphite, against 85 K for guessing their median. Many of the published ones are only upper bounds, and one is disputed. On the old cases, which are no test of the changes, it grew the metal in 19 of the 24 that did (RPBE in 4, and rev-vdW-DF2 in 2 if every adsorbate crowds every other), and wrongly in 3 of the 11 that didn't. It was off by 78 K (16%; +58 K) in 18 lowest reported temperatures of growth, against 47 K for guessing, and by 267 K (50%; +255 K) in 8 of decomposition, or 126 K (24%; +37 K) with graphite, against 86 K. Temperatures outside 50 to 650 °C count as those ends, and without graphite 9 of the 15 precursors didn't decompose below 650 °C. Most of the processes that grew the metal burn the ligands of Ru, Rh or Ir, and none confirms the model's growth from a chloride, or of a silicide or an aluminide. The model also missed our pass mark on published processes for Co, Cu, Ni, Pt, W and four nitrides, with no silicide or aluminide among them. They were listed beforehand, but the model was then changed after runs on closely related cycles, and a few weren't calculated. In rev-vdW-DF2 it grew the metal in 13 of 15 that did (7 if every adsorbate crowds every other, and 4 in RPBE), though two of those were only a Cu precursor's own decomposition. The count stayed at 13 until more of nitrogen's steps were added, which made it 14, but that came after these results had been seen, so the gain is no test. It grew the metal in just 2 of 12 more that had been set aside as poorer tests. It grew a conducting nitride in 2 of 10 that did, and only from 450 °C. Of 28 that gave an oxide, another nitride or nothing, it wrongly grew the conductor in 11 (4 with that crowding), and nothing in 14. With O₂ or O₃ as the only co-reactant, all 12 processes of Co, Cu, Ni and W really gave oxides, but it gave the metal in 7. It was off by a mean 122 K (23% of the absolute temperature; +89 K with its sign) in 11 lowest reported temperatures of growth, most of all on the nitrides, against 79 K for guessing their median. In 11 temperatures of decomposition, many only bounds and none on Cu or Ni, it was off by 264 K (51%; +264 K), or 135 K (26%; +84 K) with graphite, against 66 K. Those figures count as 650 °C the 2 that didn't grow below that, and the 7 that didn't decompose (1 with graphite)."], "members": [{"member": "Ti(C6H6)2", "note": "None up to 923 K in RPBE. Perhaps lower in rev-vdW-DF2, r²SCAN+rVV10 and optB88-vdW. The precursor's carbon has no sink in the model's main runs, so any that stays shuts the face, and limits the growth by assumption. A lack of deposition by the precursor alone, or a window's upper end, is therefore no sign that it's stable. In the other limit, if its carbon can also become graphite with no barrier, which may be too easy, the precursor alone first goes on depositing at 325 °C in rev-vdW-DF2.", "rev-vdW-DF2": 323.0, "r²SCAN+rVV10": 323.0, "optB88-vdW": 323.0}, {"member": "Ti(CH3)2Cp2", "note": "Perhaps lower in rev-vdW-DF2, r²SCAN+rVV10, optB88-vdW and RPBE. The precursor's carbon has no sink in the model's main runs, so any that stays shuts the face, and limits the growth by assumption. A lack of deposition by the precursor alone, or a window's upper end, is therefore no sign that it's stable. In the other limit, if its carbon can also become graphite with no barrier, which may be too easy, the precursor alone first goes on depositing at 375 °C in rev-vdW-DF2.", "rev-vdW-DF2": 323.0, "r²SCAN+rVV10": 323.0, "optB88-vdW": 323.0, "RPBE": 323.0}, {"member": "Ti(CH3)Cl3", "note": "Perhaps lower in rev-vdW-DF2, r²SCAN+rVV10, optB88-vdW and RPBE. Any metal from the precursor by itself grows at this compound face's rates, though it would soon cover the face, so such growth may be false. The precursor's carbon has no sink in the model's main runs, so any that stays shuts the face, and limits the growth by assumption. A lack of deposition by the precursor alone, or a window's upper end, is therefore no sign that it's stable. In the other limit, if its carbon can also become graphite with no barrier, which may be too easy, the precursor alone first goes on depositing at 275 °C in rev-vdW-DF2. TiCl3 leaves as fast as its vapour pressure in the model allows at 200 to 225 °C in r²SCAN+rVV10; 225 to 250 °C in optB88-vdW. That rate is an upper bound, and the pressure can be several powers of ten off, so any etching, onset or end of growth there is unsure.", "rev-vdW-DF2": 323.0, "r²SCAN+rVV10": 323.0, "optB88-vdW": 323.0, "RPBE": 323.0}, {"member": "Ti(CH3CH(CH3)O)4", "note": "Perhaps lower in rev-vdW-DF2, r²SCAN+rVV10 and optB88-vdW. With shared crowding, 498 K. Any metal from the precursor by itself grows at this compound face's rates, though it would soon cover the face, so such growth may be false. The precursor's carbon has no sink in the model's main runs, so any that stays shuts the face, and limits the growth by assumption. A lack of deposition by the precursor alone, or a window's upper end, is therefore no sign that it's stable. In the other limit, if its carbon can also become graphite with no barrier, which may be too easy, the precursor alone first goes on depositing at 300 °C in rev-vdW-DF2.", "rev-vdW-DF2": 323.0, "r²SCAN+rVV10": 323.0, "optB88-vdW": 323.0, "RPBE": 648.0}, {"member": "Ti(N(CH3)2)2Cl2", "note": "Perhaps lower in rev-vdW-DF2, r²SCAN+rVV10, optB88-vdW and RPBE. Any metal from the precursor by itself grows at this compound face's rates, though it would soon cover the face, so such growth may be false. The precursor's carbon has no sink in the model's main runs, so any that stays shuts the face, and limits the growth by assumption. A lack of deposition by the precursor alone, or a window's upper end, is therefore no sign that it's stable. In the other limit, if its carbon can also become graphite with no barrier, which may be too easy, the precursor alone first goes on depositing at 500 °C in rev-vdW-DF2.", "rev-vdW-DF2": 323.0, "r²SCAN+rVV10": 323.0, "optB88-vdW": 323.0, "RPBE": 323.0}, {"member": "Ti(N(CH3)2)3Cp", "note": "None up to 923 K in RPBE. Perhaps lower in rev-vdW-DF2, r²SCAN+rVV10 and optB88-vdW. As the precursor lands, a ligand already lets go of much of its hold on the metal, so its binding includes that, and its first barriers aren't those of the whole molecule. Whether a search finds such a form is partly chance, and can make similar precursors' binding differ by over 2 eV. The precursor's carbon has no sink in the model's main runs, so any that stays shuts the face, and limits the growth by assumption. A lack of deposition by the precursor alone, or a window's upper end, is therefore no sign that it's stable. In the other limit, if its carbon can also become graphite with no barrier, which may be too easy, the precursor alone first goes on depositing at 400 °C in rev-vdW-DF2.", "rev-vdW-DF2": 323.0, "r²SCAN+rVV10": 323.0, "optB88-vdW": 323.0}, {"member": "Ti(N(CH3)2)4", "note": "None up to 923 K in RPBE. Perhaps lower in rev-vdW-DF2, r²SCAN+rVV10 and optB88-vdW. The precursor's carbon has no sink in the model's main runs, so any that stays shuts the face, and limits the growth by assumption. A lack of deposition by the precursor alone, or a window's upper end, is therefore no sign that it's stable. In the other limit, if its carbon can also become graphite with no barrier, which may be too easy, the precursor alone first goes on depositing at 375 °C in rev-vdW-DF2.", "rev-vdW-DF2": 323.0, "r²SCAN+rVV10": 323.0, "optB88-vdW": 323.0}, {"member": "TiCpCl3", "note": "With shared crowding, 573 K. The precursor's carbon has no sink in the model's main runs, so any that stays shuts the face, and limits the growth by assumption. A lack of deposition by the precursor alone, or a window's upper end, is therefore no sign that it's stable. In the other limit, if its carbon can also become graphite with no barrier, which may be too easy, the precursor alone first goes on depositing at 425 °C in rev-vdW-DF2.", "rev-vdW-DF2": 423.0, "r²SCAN+rVV10": 473.0, "optB88-vdW": 423.0, "RPBE": 573.0}], "agreement": {"all methods but RPBE": {"on_each_member's_sign": {"agree": 8, "disagree": 0}, "on_each_pair's_order": {"agree": 7, "disagree": 0, "too_close_to_tell": 21}}, "all methods": {"on_each_member's_sign": {"agree": 8, "disagree": 0}, "on_each_pair's_order": {"agree": 6, "disagree": 1, "too_close_to_tell": 21}}, "r²SCAN+rVV10 against rev-vdW-DF2": {"on_each_member's_sign": {"agree": 8, "disagree": 0}, "on_each_pair's_order": {"agree": 7, "disagree": 0, "too_close_to_tell": 21}, "mean_difference": 6.25, "mean_absolute_difference_as_percent_of_the_mean_size": 1.9, "mean_absolute_difference_in_changes_between_members_as_percent_of_their_mean_size": null}, "optB88-vdW against rev-vdW-DF2": {"on_each_member's_sign": {"agree": 8, "disagree": 0}, "on_each_pair's_order": {"agree": 7, "disagree": 0, "too_close_to_tell": 21}, "mean_difference": 0.0, "mean_absolute_difference_as_percent_of_the_mean_size": 0.0, "mean_absolute_difference_in_changes_between_members_as_percent_of_their_mean_size": null}, "RPBE against rev-vdW-DF2": {"on_each_member's_sign": {"agree": 5, "disagree": 0}, "on_each_pair's_order": {"agree": 3, "disagree": 1, "too_close_to_tell": 6}, "mean_difference": 95.0, "mean_absolute_difference_as_percent_of_the_mean_size": 27.7, "mean_absolute_difference_in_changes_between_members_as_percent_of_their_mean_size": 400.0}}}, {"quantity": "the lowest temperature at which the precursor by itself goes on depositing if its carbon can also become graphite with no barrier, in K", "methods_and_checks": ["Our own mean-field simulations of thermal ALD on one face of the film, every 25 °C from 50 to 650 °C, with rate constants from plane-wave DFT: rev-vdW-DF2's structures and vibrations, and each functional's single points. The model has only the film's own surface and buries free carbon only where a quantity says so, so it can miss the decomposition that ends a real window. It assumes that by-products never return, so that an uphill cycle can run, that a dose of Si or B limits itself, and that just one layer of a compound film can react in a cycle, and mixes freely. It also assumes that H and a co-reactant's own species don't crowd the precursor's, though in DFT's layers they do. Many windows rest on that, so a note gives rev-vdW-DF2's value with shared crowding where it differs. Each cycle has its own list of steps, whose choice can change a carbon-bearing precursor's growth hundreds of times, and decide whether there is any. A full layer can jam, since a step's products need their whole size in it, which can give a false lack of growth. Growth can be very sensitive to those sizes: making one residue 7% smaller cut one cycle's a hundredfold, and giving fragments that differ only in H their own sizes, in place of one, moved some onsets by over 200 K, in several functionals alike. Growth counts as the film's where it's near its composition, the precursor doesn't go on depositing with its residues, and no one foreign solid stays favoured, with over one atom a nm² of its foreign elements on the face, through all the doses (in unlimited growth, the precursor's) of the last cycle, or of most of the last ones where they swing. One usually is after some dose, so a real film may be impure. Growth doesn't count as self-limited where a longer dose of the precursor, or of a co-reactant with Al or Zn, was found to raise the deposit steeply, to several layers. All four functionals put every checked deposition from a halide, a carbonyl or RuO4 too far uphill, by about half of its enthalpy's mean size, so a lack of growth, or etching, may be false even where they agree. This model missed our pass mark against published processes (70% of each outcome right, and temperatures within 50 K, better than guessing their median and 75% in order). So did an earlier version, whose cases guided its changes. It ran at its own doses, on flat faces, and is fitted to no case, but wasn't built blind to any. Growth counted, self-limited or not, at any temperature that the paper tried, unless one foreign solid stayed favoured. The figures are rev-vdW-DF2's. Its new cases are too few for a pass. Of 6 processes that grew the metal, it grew it in 3, but all of those are just old cases with one more dose. In 6 that grew an oxide or a nitride, it grew no metal, but nothing else either. For 7 precursors, its temperatures of decomposition were a mean 219 K from the published ones (42% of the absolute temperature; +162 K with its sign), or 120 K (23%; +40 K) if their carbon can become graphite, against 85 K for guessing their median. Many of the published ones are only upper bounds, and one is disputed. On the old cases, which are no test of the changes, it grew the metal in 19 of the 24 that did (RPBE in 4, and rev-vdW-DF2 in 2 if every adsorbate crowds every other), and wrongly in 3 of the 11 that didn't. It was off by 78 K (16%; +58 K) in 18 lowest reported temperatures of growth, against 47 K for guessing, and by 267 K (50%; +255 K) in 8 of decomposition, or 126 K (24%; +37 K) with graphite, against 86 K. Temperatures outside 50 to 650 °C count as those ends, and without graphite 9 of the 15 precursors didn't decompose below 650 °C. Most of the processes that grew the metal burn the ligands of Ru, Rh or Ir, and none confirms the model's growth from a chloride, or of a silicide or an aluminide. The model also missed our pass mark on published processes for Co, Cu, Ni, Pt, W and four nitrides, with no silicide or aluminide among them. They were listed beforehand, but the model was then changed after runs on closely related cycles, and a few weren't calculated. In rev-vdW-DF2 it grew the metal in 13 of 15 that did (7 if every adsorbate crowds every other, and 4 in RPBE), though two of those were only a Cu precursor's own decomposition. The count stayed at 13 until more of nitrogen's steps were added, which made it 14, but that came after these results had been seen, so the gain is no test. It grew the metal in just 2 of 12 more that had been set aside as poorer tests. It grew a conducting nitride in 2 of 10 that did, and only from 450 °C. Of 28 that gave an oxide, another nitride or nothing, it wrongly grew the conductor in 11 (4 with that crowding), and nothing in 14. With O₂ or O₃ as the only co-reactant, all 12 processes of Co, Cu, Ni and W really gave oxides, but it gave the metal in 7. It was off by a mean 122 K (23% of the absolute temperature; +89 K with its sign) in 11 lowest reported temperatures of growth, most of all on the nitrides, against 79 K for guessing their median. In 11 temperatures of decomposition, many only bounds and none on Cu or Ni, it was off by 264 K (51%; +264 K), or 135 K (26%; +84 K) with graphite, against 66 K. Those figures count as 650 °C the 2 that didn't grow below that, and the 7 that didn't decompose (1 with graphite)."], "members": [{"member": "Ti(C6H6)2", "note": "No temperature can be given in RPBE. With shared crowding, 623 K. The precursor's carbon has no sink in the model's main runs, so any that stays shuts the face, and limits the growth by assumption. A lack of deposition by the precursor alone, or a window's upper end, is therefore no sign that it's stable. In the other limit, if its carbon can also become graphite with no barrier, which may be too easy, the precursor alone first goes on depositing at 325 °C in rev-vdW-DF2.", "rev-vdW-DF2": 598.0, "r²SCAN+rVV10": 623.0, "optB88-vdW": 598.0}, {"member": "Ti(CH3)2Cp2", "note": "The precursor's carbon has no sink in the model's main runs, so any that stays shuts the face, and limits the growth by assumption. A lack of deposition by the precursor alone, or a window's upper end, is therefore no sign that it's stable. In the other limit, if its carbon can also become graphite with no barrier, which may be too easy, the precursor alone first goes on depositing at 375 °C in rev-vdW-DF2.", "rev-vdW-DF2": 648.0, "r²SCAN+rVV10": 673.0, "optB88-vdW": 623.0, "RPBE": 773.0}, {"member": "Ti(CH3)Cl3", "note": "With shared crowding, 498 K. Any metal from the precursor by itself grows at this compound face's rates, though it would soon cover the face, so such growth may be false. The precursor's carbon has no sink in the model's main runs, so any that stays shuts the face, and limits the growth by assumption. A lack of deposition by the precursor alone, or a window's upper end, is therefore no sign that it's stable. In the other limit, if its carbon can also become graphite with no barrier, which may be too easy, the precursor alone first goes on depositing at 275 °C in rev-vdW-DF2. TiCl3 leaves as fast as its vapour pressure in the model allows at 200 to 225 °C in r²SCAN+rVV10; 225 to 250 °C in optB88-vdW. That rate is an upper bound, and the pressure can be several powers of ten off, so any etching, onset or end of growth there is unsure.", "rev-vdW-DF2": 548.0, "r²SCAN+rVV10": 548.0, "optB88-vdW": 548.0, "RPBE": 598.0}, {"member": "Ti(CH3CH(CH3)O)4", "note": "Any metal from the precursor by itself grows at this compound face's rates, though it would soon cover the face, so such growth may be false. The precursor's carbon has no sink in the model's main runs, so any that stays shuts the face, and limits the growth by assumption. A lack of deposition by the precursor alone, or a window's upper end, is therefore no sign that it's stable. In the other limit, if its carbon can also become graphite with no barrier, which may be too easy, the precursor alone first goes on depositing at 300 °C in rev-vdW-DF2.", "rev-vdW-DF2": 573.0, "r²SCAN+rVV10": 723.0, "optB88-vdW": 548.0, "RPBE": 523.0}, {"member": "Ti(N(CH3)2)2Cl2", "note": "No temperature can be given in RPBE. With shared crowding, 823 K. Any metal from the precursor by itself grows at this compound face's rates, though it would soon cover the face, so such growth may be false. The precursor's carbon has no sink in the model's main runs, so any that stays shuts the face, and limits the growth by assumption. A lack of deposition by the precursor alone, or a window's upper end, is therefore no sign that it's stable. In the other limit, if its carbon can also become graphite with no barrier, which may be too easy, the precursor alone first goes on depositing at 500 °C in rev-vdW-DF2.", "rev-vdW-DF2": 773.0, "r²SCAN+rVV10": 773.0, "optB88-vdW": 823.0}, {"member": "Ti(N(CH3)2)3Cp", "note": "No temperature can be given in RPBE. As the precursor lands, a ligand already lets go of much of its hold on the metal, so its binding includes that, and its first barriers aren't those of the whole molecule. Whether a search finds such a form is partly chance, and can make similar precursors' binding differ by over 2 eV. The precursor's carbon has no sink in the model's main runs, so any that stays shuts the face, and limits the growth by assumption. A lack of deposition by the precursor alone, or a window's upper end, is therefore no sign that it's stable. In the other limit, if its carbon can also become graphite with no barrier, which may be too easy, the precursor alone first goes on depositing at 400 °C in rev-vdW-DF2.", "rev-vdW-DF2": 673.0, "r²SCAN+rVV10": 898.0, "optB88-vdW": 648.0}, {"member": "Ti(N(CH3)2)4", "note": "No temperature can be given in RPBE. With shared crowding, 623 K. The precursor's carbon has no sink in the model's main runs, so any that stays shuts the face, and limits the growth by assumption. A lack of deposition by the precursor alone, or a window's upper end, is therefore no sign that it's stable. In the other limit, if its carbon can also become graphite with no barrier, which may be too easy, the precursor alone first goes on depositing at 375 °C in rev-vdW-DF2.", "rev-vdW-DF2": 648.0, "r²SCAN+rVV10": 923.0, "optB88-vdW": 673.0}, {"member": "TiCpCl3", "note": "The precursor's carbon has no sink in the model's main runs, so any that stays shuts the face, and limits the growth by assumption. A lack of deposition by the precursor alone, or a window's upper end, is therefore no sign that it's stable. In the other limit, if its carbon can also become graphite with no barrier, which may be too easy, the precursor alone first goes on depositing at 425 °C in rev-vdW-DF2.", "rev-vdW-DF2": 698.0, "r²SCAN+rVV10": 748.0, "optB88-vdW": 698.0, "RPBE": 748.0}], "agreement": {"all methods but RPBE": {"on_each_member's_sign": {"agree": 8, "disagree": 0}, "on_each_pair's_order": {"agree": 15, "disagree": 6, "too_close_to_tell": 7}}, "all methods": {"on_each_member's_sign": {"agree": 8, "disagree": 0}, "on_each_pair's_order": {"agree": 14, "disagree": 7, "too_close_to_tell": 7}}, "r²SCAN+rVV10 against rev-vdW-DF2": {"on_each_member's_sign": {"agree": 8, "disagree": 0}, "on_each_pair's_order": {"agree": 16, "disagree": 4, "too_close_to_tell": 8}, "mean_difference": 93.8, "mean_absolute_difference_as_percent_of_the_mean_size": 14.5, "mean_absolute_difference_in_changes_between_members_as_percent_of_their_mean_size": 142.3}, "optB88-vdW against rev-vdW-DF2": {"on_each_member's_sign": {"agree": 8, "disagree": 0}, "on_each_pair's_order": {"agree": 20, "disagree": 0, "too_close_to_tell": 8}, "mean_difference": 0.0, "mean_absolute_difference_as_percent_of_the_mean_size": 2.9, "mean_absolute_difference_in_changes_between_members_as_percent_of_their_mean_size": 35.1}, "RPBE against rev-vdW-DF2": {"on_each_member's_sign": {"agree": 4, "disagree": 0}, "on_each_pair's_order": {"agree": 4, "disagree": 0, "too_close_to_tell": 2}, "mean_difference": 43.8, "mean_absolute_difference_as_percent_of_the_mean_size": 11.1}}}, {"quantity": "the width of the film's window of self-limited growth up to 400 °C, in K (25 for each temperature in it)", "methods_and_checks": ["Our own mean-field simulations of thermal ALD on one face of the film, every 25 °C from 50 to 650 °C, with rate constants from plane-wave DFT: rev-vdW-DF2's structures and vibrations, and each functional's single points. The model has only the film's own surface and buries free carbon only where a quantity says so, so it can miss the decomposition that ends a real window. It assumes that by-products never return, so that an uphill cycle can run, that a dose of Si or B limits itself, and that just one layer of a compound film can react in a cycle, and mixes freely. It also assumes that H and a co-reactant's own species don't crowd the precursor's, though in DFT's layers they do. Many windows rest on that, so a note gives rev-vdW-DF2's value with shared crowding where it differs. Each cycle has its own list of steps, whose choice can change a carbon-bearing precursor's growth hundreds of times, and decide whether there is any. A full layer can jam, since a step's products need their whole size in it, which can give a false lack of growth. Growth can be very sensitive to those sizes: making one residue 7% smaller cut one cycle's a hundredfold, and giving fragments that differ only in H their own sizes, in place of one, moved some onsets by over 200 K, in several functionals alike. Growth counts as the film's where it's near its composition, the precursor doesn't go on depositing with its residues, and no one foreign solid stays favoured, with over one atom a nm² of its foreign elements on the face, through all the doses (in unlimited growth, the precursor's) of the last cycle, or of most of the last ones where they swing. One usually is after some dose, so a real film may be impure. Growth doesn't count as self-limited where a longer dose of the precursor, or of a co-reactant with Al or Zn, was found to raise the deposit steeply, to several layers. All four functionals put every checked deposition from a halide, a carbonyl or RuO4 too far uphill, by about half of its enthalpy's mean size, so a lack of growth, or etching, may be false even where they agree. This model missed our pass mark against published processes (70% of each outcome right, and temperatures within 50 K, better than guessing their median and 75% in order). So did an earlier version, whose cases guided its changes. It ran at its own doses, on flat faces, and is fitted to no case, but wasn't built blind to any. Growth counted, self-limited or not, at any temperature that the paper tried, unless one foreign solid stayed favoured. The figures are rev-vdW-DF2's. Its new cases are too few for a pass. Of 6 processes that grew the metal, it grew it in 3, but all of those are just old cases with one more dose. In 6 that grew an oxide or a nitride, it grew no metal, but nothing else either. For 7 precursors, its temperatures of decomposition were a mean 219 K from the published ones (42% of the absolute temperature; +162 K with its sign), or 120 K (23%; +40 K) if their carbon can become graphite, against 85 K for guessing their median. Many of the published ones are only upper bounds, and one is disputed. On the old cases, which are no test of the changes, it grew the metal in 19 of the 24 that did (RPBE in 4, and rev-vdW-DF2 in 2 if every adsorbate crowds every other), and wrongly in 3 of the 11 that didn't. It was off by 78 K (16%; +58 K) in 18 lowest reported temperatures of growth, against 47 K for guessing, and by 267 K (50%; +255 K) in 8 of decomposition, or 126 K (24%; +37 K) with graphite, against 86 K. Temperatures outside 50 to 650 °C count as those ends, and without graphite 9 of the 15 precursors didn't decompose below 650 °C. Most of the processes that grew the metal burn the ligands of Ru, Rh or Ir, and none confirms the model's growth from a chloride, or of a silicide or an aluminide. The model also missed our pass mark on published processes for Co, Cu, Ni, Pt, W and four nitrides, with no silicide or aluminide among them. They were listed beforehand, but the model was then changed after runs on closely related cycles, and a few weren't calculated. In rev-vdW-DF2 it grew the metal in 13 of 15 that did (7 if every adsorbate crowds every other, and 4 in RPBE), though two of those were only a Cu precursor's own decomposition. The count stayed at 13 until more of nitrogen's steps were added, which made it 14, but that came after these results had been seen, so the gain is no test. It grew the metal in just 2 of 12 more that had been set aside as poorer tests. It grew a conducting nitride in 2 of 10 that did, and only from 450 °C. Of 28 that gave an oxide, another nitride or nothing, it wrongly grew the conductor in 11 (4 with that crowding), and nothing in 14. With O₂ or O₃ as the only co-reactant, all 12 processes of Co, Cu, Ni and W really gave oxides, but it gave the metal in 7. It was off by a mean 122 K (23% of the absolute temperature; +89 K with its sign) in 11 lowest reported temperatures of growth, most of all on the nitrides, against 79 K for guessing their median. In 11 temperatures of decomposition, many only bounds and none on Cu or Ni, it was off by 264 K (51%; +264 K), or 135 K (26%; +84 K) with graphite, against 66 K. Those figures count as 650 °C the 2 that didn't grow below that, and the 7 that didn't decompose (1 with graphite)."], "members": [{"member": "Ti(C6H6)2", "note": "The precursor's carbon has no sink in the model's main runs, so any that stays shuts the face, and limits the growth by assumption. A lack of deposition by the precursor alone, or a window's upper end, is therefore no sign that it's stable. In the other limit, if its carbon can also become graphite with no barrier, which may be too easy, the precursor alone first goes on depositing at 325 °C in rev-vdW-DF2. Near or below the simulated amounts of Si*, DFT's layers rebuild the face or react, so their saturation is unsure, and a real face may go on reacting.", "rev-vdW-DF2": 0.0, "r²SCAN+rVV10": 0.0, "optB88-vdW": 0.0, "RPBE": 0.0}, {"member": "Ti(CH3)2Cp2", "note": "The precursor's carbon has no sink in the model's main runs, so any that stays shuts the face, and limits the growth by assumption. A lack of deposition by the precursor alone, or a window's upper end, is therefore no sign that it's stable. In the other limit, if its carbon can also become graphite with no barrier, which may be too easy, the precursor alone first goes on depositing at 375 °C in rev-vdW-DF2. Near or below the simulated amounts of Si*, DFT's layers rebuild the face or react, so their saturation is unsure, and a real face may go on reacting.", "rev-vdW-DF2": 0.0, "r²SCAN+rVV10": 0.0, "optB88-vdW": 0.0, "RPBE": 0.0}, {"member": "Ti(CH3)Cl3", "note": "Any metal from the precursor by itself grows at this compound face's rates, though it would soon cover the face, so such growth may be false. The precursor's carbon has no sink in the model's main runs, so any that stays shuts the face, and limits the growth by assumption. A lack of deposition by the precursor alone, or a window's upper end, is therefore no sign that it's stable. In the other limit, if its carbon can also become graphite with no barrier, which may be too easy, the precursor alone first goes on depositing at 275 °C in rev-vdW-DF2. TiCl3 leaves as fast as its vapour pressure in the model allows at 175 °C in rev-vdW-DF2; 200 to 225 °C in r²SCAN+rVV10; 225 to 250 °C in optB88-vdW. That rate is an upper bound, and the pressure can be several powers of ten off, so any etching, onset or end of growth there is unsure. Growth counts as self-limited at 375 to 650 °C in optB88-vdW, though it's unlimited at a lower temperature. Only thresholds tell the two apart, so it may still rise in step with the dose.", "rev-vdW-DF2": 0.0, "r²SCAN+rVV10": 0.0, "optB88-vdW": 0.0, "RPBE": 0.0}, {"member": "Ti(CH3CH(CH3)O)4", "note": "Any metal from the precursor by itself grows at this compound face's rates, though it would soon cover the face, so such growth may be false. The precursor's carbon has no sink in the model's main runs, so any that stays shuts the face, and limits the growth by assumption. A lack of deposition by the precursor alone, or a window's upper end, is therefore no sign that it's stable. In the other limit, if its carbon can also become graphite with no barrier, which may be too easy, the precursor alone first goes on depositing at 300 °C in rev-vdW-DF2. Near or below the simulated amounts of Si*, DFT's layers rebuild the face or react, so their saturation is unsure, and a real face may go on reacting.", "rev-vdW-DF2": 0.0, "r²SCAN+rVV10": 0.0, "optB88-vdW": 0.0, "RPBE": 0.0}, {"member": "Ti(N(CH3)2)2Cl2", "note": "Any metal from the precursor by itself grows at this compound face's rates, though it would soon cover the face, so such growth may be false. The precursor's carbon has no sink in the model's main runs, so any that stays shuts the face, and limits the growth by assumption. A lack of deposition by the precursor alone, or a window's upper end, is therefore no sign that it's stable. In the other limit, if its carbon can also become graphite with no barrier, which may be too easy, the precursor alone first goes on depositing at 500 °C in rev-vdW-DF2.", "rev-vdW-DF2": 0.0, "r²SCAN+rVV10": 0.0, "optB88-vdW": 0.0, "RPBE": 0.0}, {"member": "Ti(N(CH3)2)3Cp", "note": "As the precursor lands, a ligand already lets go of much of its hold on the metal, so its binding includes that, and its first barriers aren't those of the whole molecule. Whether a search finds such a form is partly chance, and can make similar precursors' binding differ by over 2 eV. The precursor's carbon has no sink in the model's main runs, so any that stays shuts the face, and limits the growth by assumption. A lack of deposition by the precursor alone, or a window's upper end, is therefore no sign that it's stable. In the other limit, if its carbon can also become graphite with no barrier, which may be too easy, the precursor alone first goes on depositing at 400 °C in rev-vdW-DF2. Near or below the simulated amounts of Si*, DFT's layers rebuild the face or react, so their saturation is unsure, and a real face may go on reacting.", "rev-vdW-DF2": 0.0, "r²SCAN+rVV10": 0.0, "optB88-vdW": 0.0, "RPBE": 0.0}, {"member": "Ti(N(CH3)2)4", "note": "The precursor's carbon has no sink in the model's main runs, so any that stays shuts the face, and limits the growth by assumption. A lack of deposition by the precursor alone, or a window's upper end, is therefore no sign that it's stable. In the other limit, if its carbon can also become graphite with no barrier, which may be too easy, the precursor alone first goes on depositing at 375 °C in rev-vdW-DF2. Near or below the simulated amounts of Si*, DFT's layers rebuild the face or react, so their saturation is unsure, and a real face may go on reacting.", "rev-vdW-DF2": 0.0, "r²SCAN+rVV10": 0.0, "optB88-vdW": 0.0, "RPBE": 0.0}, {"member": "TiBr4", "note": "With shared crowding, 0 K. Up to 400 °C the film is etched as TiBr3 in only some functionals (400 °C in RPBE), so that may be their error.", "r²SCAN+rVV10": 0.0, "optB88-vdW": 0.0}, {"member": "TiCl4", "note": "Whether the film grows up to 400 °C in rev-vdW-DF2 is reversed if a metal atom can join or leave the film with one halogen, as at a kink.", "rev-vdW-DF2": 0.0, "r²SCAN+rVV10": 0.0, "optB88-vdW": 0.0}, {"member": "TiCpCl3", "note": "The precursor's carbon has no sink in the model's main runs, so any that stays shuts the face, and limits the growth by assumption. A lack of deposition by the precursor alone, or a window's upper end, is therefore no sign that it's stable. In the other limit, if its carbon can also become graphite with no barrier, which may be too easy, the precursor alone first goes on depositing at 425 °C in rev-vdW-DF2. Near or below the simulated amounts of Si*, DFT's layers rebuild the face or react, so their saturation is unsure, and a real face may go on reacting.", "rev-vdW-DF2": 0.0, "r²SCAN+rVV10": 0.0, "optB88-vdW": 0.0, "RPBE": 0.0}, {"member": "TiF4", "note": "TiF3 leaves as fast as its vapour pressure in the model allows at 275 to 325 °C in rev-vdW-DF2; 375 to 475 °C in r²SCAN+rVV10; 325 to 400 °C in optB88-vdW. That rate is an upper bound, and the pressure can be several powers of ten off, so any etching, onset or end of growth there is unsure. Whether the film grows up to 400 °C in rev-vdW-DF2 is reversed if a metal atom can join or leave the film with one halogen, as at a kink.", "rev-vdW-DF2": 0.0, "r²SCAN+rVV10": 0.0, "optB88-vdW": 0.0}, {"member": "TiI4", "note": "With shared crowding, 0 K. Up to 400 °C the film is etched as TiI3 (which is assumed to be as volatile as TiBr3) in only some functionals (375 to 400 °C in RPBE), so that may be their error. Near or below the simulated amounts of Si*, DFT's layers rebuild the face or react, so their saturation is unsure, and a real face may go on reacting."}]}]}